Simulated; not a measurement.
{"property": "how strain changes a point defect's energies", "host": "β-Ga2O3", "formula": "Ga2O3", "defect": "Li on a site of Ga paired with Sn on a site of Ga", "symbol": "Li_Ga–Sn_Ga", "method": "Plane-wave PAW DFT, in a supercell of 170 sites with one k-point away from Γ, Gaussian smearing of 0.01 eV and no symmetry, at 0 K and without vibrations, dispersion or spin–orbit coupling. Each charge starts from its own lowest site, structure and spin, which a search of many sites, rebonded shapes and random moves had found in r²SCAN and HSE06, without strain and with an older build. HSE06 relaxed the atoms to 0.005 eV/Å without strain, and to 0.01 at each strain of the series. DD-r²SCAN, r²SCAN and HSEsol each moved the atoms again, without strain. Each method has its own lattice and elastic constants, and its cutoff's middle is 510 eV in HSE06, 570 eV in DD-r²SCAN, 570 eV in r²SCAN and 570 eV in HSEsol. DD-r²SCAN is a dielectric-dependent global hybrid on r²SCAN, whose 26.5% of exact exchange is the inverse of r²SCAN's optical permittivity. G₀W₀ gives only the slope of the host's gap, on r²SCAN's orbitals and lattice and among 4×2×2 k-points, and warned that its gap or screening isn't converged. Each relaxed cell was searched for lower electronic states, with an open shell's net spin held. A strained one starts from the unstrained structure and magnetic order, so another form may come lower under strain. Dipoles come from the stress less the perfect supercell's, averaged over the defect's own symmetry. Charged formation energies have Kumagai and Oba's correction, with r²SCAN's static permittivity and its slope in the strain. Their dipoles take the band edge's own slope, in place of the program's estimated offset.", "known_error": "Against measurements, and as a share of their mean size, HSE06 missed the volumes of 12 dopants in Si, Ge, GaAs and diamond by 20% on average, the pressure shifts of 16 levels in Si, Ge, GaAs and InP by 19%, and the traceless dipoles of 6 defects in Si and diamond by 26%, with every clear sign right. Most of those levels' shifts are largely the band's own. No other host was checked, and so no oxide or nitride.", "definitions": "Strain and stress are positive in tension. The conventional cell's a lies along x and its b in the plane of x and y, and tensors are listed as xx, yy, zz, yz, xz and xy. The elastic dipole is minus the formation energy's slope in the strain, with the atoms' chemical potentials fixed. The relaxation volume is that energy's slope in the pressure, where 1 Å³ is 6.24 meV/GPa. It's the crystal's change of volume at a fixed number of sites. An atom's listed neighbours are only its nearest, and may leave out bonds that are over about a tenth longer. A charged defect's values depend on where its electrons go, and have the Fermi level tied to the valence band's top unless they name the conduction band. Where a strain splits either edge, dipoles and slopes take its mean, while the series takes the highest valence state and the lowest conduction one. Under biaxial strain the crystal is a film on the named plane with a free face, and under uniaxial stress a bar along the named direction with free sides, both by linear elasticity. The values hold only for the printed form and its copies under the host's symmetry. Any form on an unlike site or along an unlike bond wasn't strained, though it can lie close in energy and have slopes of the other sign.", "notes": ["By the search it can also take the charge +2, at which it wasn't strained.", "All the methods share a supercell and k-point that needn't have the host's symmetry. Where an unpaired electron has nearly equal orbitals to choose from, that can pick one or turn the dipole.", "r²SCAN has no value for the charge 0, since its spin was shared out differently."], "host_crystal": {"space_group": "C2/m", "a_b_c_Å": {"HSE06": [12.279, 3.042, 5.808], "DD-r²SCAN": [12.163, 3.017, 5.77], "r²SCAN": [12.256, 3.04, 5.809], "HSEsol": [12.166, 3.019, 5.764]}, "β_in_HSE06_degrees": 103.8, "volume_per_atom_Å3": {"HSE06": 10.53, "DD-r²SCAN": 10.28, "r²SCAN": 10.51, "HSEsol": 10.28}, "bulk_modulus_GPa": {"HSE06": 181, "DD-r²SCAN": 197, "r²SCAN": 181, "HSEsol": 190}, "elastic_constants_in_HSE06_GPa": {"C11": 246, "C12": 127, "C13": 135, "C15": -19, "C22": 357, "C23": 81, "C25": 14, "C33": 358, "C35": 8, "C44": 52, "C46": 18, "C55": 76, "C66": 99}, "band_gap_eV": {"HSE06": 4.19, "DD-r²SCAN": 5.74, "r²SCAN": 3.02, "HSEsol": 4.31}, "gap_under_pressure_meV_per_GPa": {"HSE06": 46.3, "DD-r²SCAN": 44.7, "r²SCAN": 45.0, "HSEsol": 44.4, "G₀W₀": 53.8}, "dipole_to_add_per_unit_charge_for_the_conduction_band_in_HSE06_eV": [8.4, 7.8, 9.0, 0.0, -0.6, 0.0]}, "states": [{"charge": 1, "net_spin_μB": 2, "structure_in_HSE06": {"point_group_within_0.04_Å": "m", "in_words": "One Li has 4 O at 1.83 to 1.93 Å, and lies on a site of Ga, which in the perfect crystal has 4 neighbours at a mean 1.84 Å. One Sn has 6 O at 2.01 to 2.12 Å, and lies on a site of Ga, which in the perfect crystal has 6 neighbours at a mean 2.00 Å. The largest moments, in μB, are 0.79 on O and 0.78 on O.", "nearest_atoms_Å": ["Li 1.56 0.00 -0.32", "Sn -1.56 0.00 0.32", "O 1.17 0.00 -2.11", "O 0.29 0.00 1.08", "O 2.66 -1.54 0.07", "O 2.65 1.54 0.08", "O -3.56 0.00 -0.04", "O -1.26 -1.59 -0.89", "O -1.26 1.59 -0.89", "O -1.78 -1.56 1.74", "O -1.79 1.56 1.74"]}, "Bader_charges_and_volumes_in_HSE06": "Li +0.89 e and 2.8 Å³; Sn +2.61 e and 9.6 Å³; the perfect host's Ga +2.01 e and 7.7 Å³; the perfect host's O -1.34 e and 12.4 Å³", "elastic_dipole_eV": {"HSE06": [13.0, 9.5, 5.9, 0.0, 1.5, 0.0], "DD-r²SCAN": [13.2, 9.8, 7.5, 0.0, 1.7, 0.0], "r²SCAN": [11.6, 9.1, 4.9, 0.0, 1.1, 0.0], "HSEsol": [13.3, 9.8, 5.4, 0.0, 1.5, 0.0]}, "relaxation_volume_Å3": {"HSE06": 8.9, "DD-r²SCAN": 8.7, "r²SCAN": 8.1, "HSEsol": 8.7}, "relaxation_volume_with_the_Fermi_level_at_the_conduction_band_Å3": {"HSE06": 16.3, "DD-r²SCAN": 15.9, "r²SCAN": 15.3, "HSEsol": 15.8}, "slopes_of_the_formation_energy": {"meV_per_%_of_biaxial_strain": {"(0 0 1)": {"HSE06": -192, "DD-r²SCAN": -184, "r²SCAN": -177, "HSEsol": -199}}, "meV_per_%_of_strain_under_uniaxial_stress": {"[1 0 0]": {"HSE06": -88, "DD-r²SCAN": -85, "r²SCAN": -77, "HSEsol": -93}}}}, {"charge": 0, "net_spin_μB": 1, "structure_in_HSE06": {"point_group_within_0.04_Å": "1", "in_words": "One Sn has 6 O at 1.96 to 2.14 Å, and lies on a site of Ga, which in the perfect crystal has 6 neighbours at a mean 2.00 Å. One Li has 6 O at 1.98 to 2.17 Å, and lies on a site of Ga, which in the perfect crystal has 6 neighbours at a mean 2.00 Å. The largest moments, in μB, are 0.84 on O.", "nearest_atoms_Å": ["Sn 0.00 1.49 -0.04", "Li 0.00 -1.49 0.04", "O -1.92 -1.53 -0.42", "O 0.45 0.04 -1.28", "O -2.00 1.52 -0.40", "O -0.14 0.10 1.46", "O 0.32 3.12 -1.23", "O 1.96 1.57 0.64", "O 1.96 -1.52 0.73", "O -0.17 3.08 1.38", "O 0.34 -3.13 -1.29", "O -0.14 -3.17 1.40"]}, "Bader_charges_and_volumes_in_HSE06": "Sn +2.61 e and 9.5 Å³; Li +0.90 e and 2.9 Å³", "elastic_dipole_eV": {"HSE06": [9.1, 10.1, 10.3, -1.0, 1.8, 0.5], "DD-r²SCAN": [9.7, 10.8, 11.1, -1.0, 1.9, 0.6], "HSEsol": [8.9, 10.0, 10.2, -0.9, 1.9, 0.7]}, "relaxation_volume_Å3": {"HSE06": 8.7, "DD-r²SCAN": 8.5, "HSEsol": 8.1}, "slopes_of_the_formation_energy": {"meV_per_%_of_biaxial_strain": {"(0 0 1)": {"HSE06": -131, "DD-r²SCAN": -138, "HSEsol": -127}}, "meV_per_%_of_strain_under_uniaxial_stress": {"[1 0 0]": {"HSE06": -35, "DD-r²SCAN": -37, "HSEsol": -34}}}}, {"charge": -1, "net_spin_μB": 0, "structure_in_HSE06": {"point_group_within_0.1_Å": "1", "in_words": "One Sn has 6 O at 1.96 to 2.15 Å, and lies on a site of Ga, which in the perfect crystal has 6 neighbours at a mean 2.00 Å. One Li has 5 O at 1.96 to 2.21 Å and 1 O at 2.36 Å, and lies on a site of Ga, which in the perfect crystal has 6 neighbours at a mean 2.00 Å.", "nearest_atoms_Å": ["Sn -0.01 1.54 0.04", "Li 0.01 -1.54 -0.04", "O 0.46 0.11 -1.22", "O 0.46 -3.08 -1.17", "O -1.96 -1.43 -0.32", "O -0.14 0.19 1.56", "O -2.01 1.59 -0.32", "O 0.31 3.18 -1.15", "O 1.95 1.65 0.72", "O -0.17 3.15 1.45", "O 1.96 -1.43 0.84", "O -0.15 -3.11 1.50"]}, "Bader_charges_and_volumes_in_HSE06": "Sn +2.61 e and 9.5 Å³; Li +0.90 e and 2.9 Å³", "elastic_dipole_eV": {"HSE06": [9.1, 9.7, 10.4, -0.6, 0.3, -0.2], "DD-r²SCAN": [9.3, 10.1, 11.1, -0.6, 0.1, -0.3], "r²SCAN": [9.0, 9.5, 10.2, -0.6, 0.3, -0.2], "HSEsol": [8.9, 9.6, 10.4, -0.6, 0.2, -0.2]}, "relaxation_volume_Å3": {"HSE06": 8.5, "DD-r²SCAN": 8.1, "r²SCAN": 8.4, "HSEsol": 8.0}, "relaxation_volume_with_the_Fermi_level_at_the_conduction_band_Å3": {"HSE06": 1.1, "DD-r²SCAN": 1.0, "r²SCAN": 1.2, "HSEsol": 0.9}, "slopes_of_the_formation_energy": {"meV_per_%_of_biaxial_strain": {"(0 0 1)": {"HSE06": -125, "DD-r²SCAN": -124, "r²SCAN": -122, "HSEsol": -118}}, "meV_per_%_of_strain_under_uniaxial_stress": {"[1 0 0]": {"HSE06": -30, "DD-r²SCAN": -28, "r²SCAN": -30, "HSEsol": -28}}}}], "levels": [{"transition": "(+1/0)", "notes": ["These charges' lowest forms are different centres, on unlike sites, along unlike axes or with their parts exchanged. So this level and its shifts hold only if the defect can move from one to the other."], "above_the_valence_band_eV": {"HSE06": 1.01, "DD-r²SCAN": 1.74, "HSEsol": 0.98}, "growth_of_its_distance_from_the_valence_band_meV_per_GPa": {"HSE06": -2, "DD-r²SCAN": -1, "HSEsol": -3}, "growth_of_its_distance_from_the_conduction_band_meV_per_GPa": {"HSE06": 48, "DD-r²SCAN": 46, "HSEsol": 48}}, {"transition": "(0/-1)", "above_the_valence_band_eV": {"HSE06": 1.18, "DD-r²SCAN": 1.98, "HSEsol": 1.11}, "growth_of_its_distance_from_the_valence_band_meV_per_GPa": {"HSE06": -1, "DD-r²SCAN": -2, "HSEsol": -1}, "growth_of_its_distance_from_the_conduction_band_meV_per_GPa": {"HSE06": 47, "DD-r²SCAN": 47, "HSEsol": 45}}], "agreement_of_the_methods": "Each of the defect's volumes and slopes has 3 to 4 methods. Of the 13 that aren't close to zero, they agree on every sign, and their range is a median 8% of the largest size.", "series_in_HSE06": {"hydrostatic_pressure": {"volume_change_%": [-1.5, 0.0, 1.5], "pressure_GPa": [2.8, 0.0, -2.63], "band_gap_eV": [4.316, 4.19, 4.065], "charge_+1": {"change_in_formation_energy_meV": [148, 0, -153], "the_same_at_the_conduction_band_meV": [274, 0, -278], "mean_distance_from_Li_to_its_4_nearest_O_Å": [1.879, 1.897, 1.914], "mean_distance_from_Sn_to_its_6_nearest_O_Å": [2.046, 2.053, 2.06]}, "charge_0": {"change_in_formation_energy_meV": [143, 0, -150], "mean_distance_from_Sn_to_its_6_nearest_O_Å": [2.044, 2.051, 2.058], "mean_distance_from_Li_to_its_6_nearest_O_Å": [2.076, 2.096, 2.117]}, "charge_-1": {"change_in_formation_energy_meV": [141, 0, -148], "mean_distance_from_Sn_to_its_6_nearest_O_Å": [2.044, 2.051, 2.058], "mean_distance_from_Li_to_its_4_nearest_O_Å": [2.029, 2.043, 2.058]}, "(+1/0)_between_different_centres_above_the_valence_band_eV": [1.004, 1.009, 1.012], "(0/-1)_above_the_valence_band_eV": [1.181, 1.183, 1.185]}, "biaxial_strain_on_(0 0 1)": {"strain_%": [-2.0, -1.0, 0.0, 1.0, 2.0], "stress_GPa": [-7.17, -3.62, 0.0, 3.62, 7.17], "volume_change_per_unit_strain": 1.39, "band_gap_eV": [4.386, 4.293, 4.19, 4.038, 3.861], "rise_of_the_valence_top_beyond_its_mean_slope_meV": [-2, -1, 0, 41, 98], "charge_+1": {"change_in_formation_energy_meV": [321, 177, 0, -161, -326], "the_same_at_the_conduction_band_meV": [517, 280, 0, -313, -655], "mean_distance_from_Li_to_its_4_nearest_O_Å": [1.873, 1.884, 1.897, 1.911, 1.927], "mean_distance_from_Sn_to_its_6_nearest_O_Å": [2.04, 2.047, 2.053, 2.06, 2.066]}, "charge_0": {"change_in_formation_energy_meV": [235, 125, 0, -139, -291], "mean_distance_from_Sn_to_its_6_nearest_O_Å": [2.04, 2.045, 2.051, 2.057, 2.063], "mean_distance_from_Li_to_its_6_nearest_O_Å": [2.061, 2.077, 2.096, 2.117, 2.138]}, "charge_-1": {"change_in_formation_energy_meV": [211, 116, 0, -175, -384], "mean_distance_from_Sn_to_its_6_nearest_O_Å": [2.04, 2.046, 2.051, 2.057, 2.063], "mean_distance_from_Li_to_its_4_nearest_O_Å": [2.026, 2.033, 2.043, 2.057, 2.072]}, "(+1/0)_between_different_centres_above_the_valence_band_eV": [0.924, 0.957, 1.009, 1.031, 1.043], "(0/-1)_above_the_valence_band_eV": [1.159, 1.174, 1.183, 1.146, 1.091]}, "uniaxial_stress_along_[1 0 0]": {"strain_%": [-1.0, 0.0, 1.0], "stress_GPa": [-1.6, 0.0, 1.59], "volume_change_per_unit_strain": 0.39, "band_gap_eV": [4.221, 4.19, 4.157], "charge_+1": {"change_in_formation_energy_meV": [85, 0, -88], "the_same_at_the_conduction_band_meV": [116, 0, -121], "mean_distance_from_Li_to_its_4_nearest_O_Å": [1.894, 1.897, 1.9], "mean_distance_from_Sn_to_its_6_nearest_O_Å": [2.053, 2.053, 2.054]}, "charge_0": {"change_in_formation_energy_meV": [34, 0, -35], "mean_distance_from_Sn_to_its_6_nearest_O_Å": [2.049, 2.051, 2.053], "mean_distance_from_Li_to_its_6_nearest_O_Å": [2.093, 2.096, 2.099]}, "charge_-1": {"change_in_formation_energy_meV": [29, 0, -34], "mean_distance_from_Sn_to_its_6_nearest_O_Å": [2.05, 2.051, 2.053], "mean_distance_from_Li_to_its_4_nearest_O_Å": [2.04, 2.043, 2.048]}, "(+1/0)_between_different_centres_above_the_valence_band_eV": [0.958, 1.009, 1.062], "(0/-1)_above_the_valence_band_eV": [1.178, 1.183, 1.185]}}, "run_times": ["HSE06 relaxation and search for lower states of the perfect supercell, in the DFT code (170 atoms): 29 s on one H200.", "HSE06 relaxation and search for lower states, in the DFT code, 3 runs (170 atoms): 31 to 45 s each on one H100.", "HSE06 relaxations and searches for lower states under strain of the perfect supercell, in the DFT code, 2 runs (170 atoms): 53 to 57 s each on one H200.", "HSE06 relaxations and searches for lower states under strain of the perfect supercell, in the DFT code (170 atoms): 91 s on one H100.", "HSE06 relaxations and searches for lower states under strain, in the DFT code, 3 runs (170 atoms): 190 to 273 s each on one H100.", "DD-r²SCAN relaxation and search for lower states of the perfect supercell, in the DFT code (170 atoms): 42 s on one H200.", "DD-r²SCAN relaxation and search for lower states, in the DFT code, 3 runs (170 atoms): 42 to 59 s each on one H100.", "r²SCAN relaxation and search for lower states of the perfect supercell, in the DFT code (170 atoms): 139 s on 8 vCPUs (AMD EPYC).", "r²SCAN relaxation and search for lower states, in the DFT code, 3 runs (170 atoms): 274 to 629 s each on 8 vCPUs (AMD EPYC 9755).", "HSEsol relaxation and search for lower states of the perfect supercell, in the DFT code (170 atoms): 41 s on one H100.", "HSEsol relaxation and search for lower states, in the DFT code, 3 runs (170 atoms): 43 to 58 s each on one H100."]}